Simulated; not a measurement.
{"material": "P-3m1 CaMg₂N₂(10-11) on P-1 CaGe₂O₅(100)", "family": "junctions of semiconductors and insulators", "design": {"substrate": "CaGe2O5", "film": "CaMg2N2", "fit": 1}, "method": "One abrupt interface between two stoichiometric slabs in vacuum, at 0 K, with the film strained to the substrate. Indices are on the axes of each space group's standard setting. Each crystal was relaxed beforehand in r²SCAN+rVV10 in VASP. The learned potential PET-MAD ranked its faces and endings, and with D3 chose the arrangement, and but for magnetic metals and some other magnets set the film's thinning and inner displacements and each slab's far face, which DFT holds as they are. r²SCAN+rVV10 in our DFT code (PAW, 480 eV, dipole correction) relaxed up to 6 Å on each side of the interface, and the same atoms of each slab alone, for up to three pairs of endings. The values are those of the pair with the highest work of separation less the cost of its two cuts, which is the potential's less what the bare slabs gain in DFT. Band edges are those of the unstrained bulk crystals in HSE06, plus any spin–orbit shift from r²SCAN in VASP, lined up by the atoms' potentials in each slab's middle, and followed to the interface along any field there.", "check_against_measurements": {"summary": "The valence offsets were compared with published measurements on 103 pairs, whatever face was measured, and the conduction offsets on 40, many of them derived from measured gaps. They were 0.91 and 0.93 eV off (root mean square). Half of the valence offsets were within 0.38 eV, but 19 missed by over 1 eV, and the worst by 3.9 eV. Sorted afterwards, those with a face that is said to be made neutral by a partly filled plane, or with a warning of a field, did no better than predicting no change, and those with a gap of over 6 eV were about 1.2 eV off. The work and the dipole are unchecked. About a fifth of the library was added after this comparison: most of its magnets, ordered alloys and semimetals, every crystal of over 24 atoms, and those with Pr, Nd or a noble gas.", "properties": {"valence offset": {"bar": "missed, with a mean error in a change of 0.92 eV, against a bar of 0.35 and 1.76 for predicting no change", "least_change_taken_as_resolved": "0.95 eV"}, "conduction offset": {"bar": "missed, with a mean error in a change of 0.70 eV, against a bar of 0.35 and 1.42 for predicting no change", "least_change_taken_as_resolved": "0.95 eV"}}}, "warnings": ["Nothing tests how far the two crystals would react in time, or whether this interface could be grown. Other faces, endings or oxygen contents can give very different values."], "caution": "Some of these results are doubtful; see the notes after them.", "substrate": {"formula": "CaGe2O5", "space_group": "P-1", "lattice_lengths_A": [5.413, 5.526, 6.858], "face": "(100)", "cells_in_the_ending": 1, "outer_planes_before_relaxing": "GeO₂, O₂ at 1.2 Å, Ge₂ at 1.5 Å, O₂ at 1.9 Å", "on_the_relaxed_bare_face": "each element's outermost atom lies at a depth of 0.0 Å for O, 0.9 Å for Ge and 3.3 Å for Ca", "hse06_gap_eV": 4.67, "r2scan_rvv10_gap_without_spin_orbit_coupling_eV": 3.48, "spin_orbit_coupling_included": true, "bare_ionisation_energy_eV": 9.84, "bare_electron_affinity_eV": 5.17}, "film": {"formula": "CaMg2N2", "space_group": "P-3m1", "lattice_lengths_A": [3.523, 3.523, 6.041], "face": "(10-11)", "cells_in_the_ending": 1, "outer_planes_before_relaxing": "Mg, CaN at 0.7 Å, N at 1.0 Å, Mg at 1.7 Å", "on_the_relaxed_bare_face": "each element's outermost atom lies at a depth of 0.0 Å for Mg, 0.5 Å for N and 0.6 Å for Ca", "note": "The lattice lengths are the unstrained crystal's, and the bare levels the strained film's.", "hse06_gap_eV": 3.31, "r2scan_rvv10_gap_without_spin_orbit_coupling_eV": 2.78, "spin_orbit_coupling_included": false, "bare_ionisation_energy_eV": 4.01, "bare_electron_affinity_eV": 0.7}, "fit": "3 cells of CaMg₂N₂(10-11) on 2 of CaGe₂O₅(100), with [2-1-1-3] along [001], in 73.2 Å² and 233 atoms; the film is strained by +4.6% and −2.1% in the plane and −1.1% along its normal", "values": {"valence_offset_eV": 3.42, "conduction_offset_eV": 2.06, "work_of_separation_J_per_m2": 2.08, "shortest_distance_across_A": 1.79, "interface_dipole_eV": -2.4, "alignment": "staggered (type II), with the lower conduction edge in CaGe₂O₅ and the higher valence edge in CaMg₂N₂"}, "standard_errors": {}, "definitions": {"valence_offset_eV": "The film's valence edge less the substrate's.", "conduction_offset_eV": "The film's conduction edge less the substrate's.", "work_of_separation_J_per_m2": "The energy to part the interface into two relaxed slabs, with the film still strained.", "shortest_distance_across_A": "The shortest distance between an atom of the substrate and one of the film.", "interface_dipole_eV": "How far joining raises the film's levels against the substrate's, from where a common vacuum level puts them."}, "search": ["the learned potential PET-MAD, with D3's dispersion, relaxed 48 placings of 3 pairs of endings, and has a work of separation of 2.14 J/m² for this one", "CaGe₂O₅ ends, before relaxing and in one cell of its face, in GeO₂, O₂ at 1.2 Å, Ge₂ at 1.5 Å, O₂ at 1.9 Å", "CaMg₂N₂ ends, before relaxing and in one cell of its face, in Mg, CaN at 0.7 Å, N at 1.0 Å, Mg at 1.7 Å"], "other_endings": ["in the same DFT with CaGe₂O₅ ending in O, CaGeO at 1.5 Å, O at 1.8 Å, O₂ at 2.7 Å, which ranks 0.42 J/m² behind: valence offset +2.24 eV, conduction offset +0.88 eV, dipole −2.46 eV and work of separation 1.50 J/m², with a bare ionisation energy of 8.71 eV for CaGe₂O₅ and N–Ge nearest across (its joined cell's furthest atom, of O, moved 2.71 Å; less sure, for a rearranged joined cell and the start of a reaction or of mixing)", "in the same DFT with CaGe₂O₅ ending in CaO, CaO at 1.5 Å, GeO₂ at 1.8 Å, O₂ at 2.9 Å, which ranks 1.17 J/m² behind: valence offset +2.54 eV, conduction offset +1.18 eV, dipole +1.23 eV and work of separation 0.92 J/m², with a bare ionisation energy of 5.32 eV for CaGe₂O₅ and Mg–O nearest across (its joined cell's furthest atom, of O, moved 1.19 Å; less sure, for the start of a reaction or of mixing)"], "bonding": "shortest distance across 1.79 Å (N–Ge, the film's atom first); contacts within 1.17 times their covalent radii and 0.7 Å of both atoms' shortest: N–Ge 2.7 per nm² at 1.79–1.81 Å, Mg–O 8.2 per nm² at 1.98–2.31 Å, Ca–O 5.5 per nm² at 2.33–2.56 Å", "structure": {"cell_A": [[-1.765, 6.627, 0.0], [-11.051, 0.0, 0.0], [0.0, 0.0, 51.2]], "symbols": "Ca O O Ca Ge O O O O Ge Ge O O O O Ge Ca O O Ca Ge O O O O Ge Ge O O O O Ge Ca O O Ca Ge O O O O Ge Ge O O O O Ge Ca O O Ca Ge O O O O Ge Ge O O O O Ge Ca O O Ca Ge O O O O Ge Ge O O O O Ge Ca O O Ca Ge O O O O Ge Ge O O O O Ge Ca O O Ca Ge O O O O Ge Ge O O O O Ge Ca O O Ca Ge O O O O Ge Ge O O O O Ge Mg N Ca N Mg Mg N Ca N Mg Mg N Ca N Mg Mg N Ca N Mg Mg N Ca N Mg Mg N Ca N Mg Mg N Ca N Mg Mg N Ca N Mg Mg N Ca N Mg Mg N Ca N Mg Mg N Ca N Mg Mg N Ca N Mg Mg N Ca N Mg Mg N Ca N Mg Mg N Ca N Mg Mg N Ca N Mg Mg N Ca N Mg Mg N Ca N Mg Mg N Ca N Mg Mg N Ca N Mg Mg N Ca N Mg", "substrate_atoms": 128, "positions_from_the_learned_potential_A": [[-11.07, 0.13, 6.75], [-3.31, 0.67, 6.59], [-5.93, 1.97, 7.74], [-3.75, 2.8, 7.93], [-4.66, 6.37, 8.02], [-3.23, 5.34, 7.92], [-6.07, 5.34, 8.21], [-2.65, 1.0, 9.23], [-2.04, 3.45, 9.28], [-0.98, 1.95, 9.48], [-1.9, 5.21, 9.58], [-5.57, 0.38, 9.82], [-4.85, 2.81, 9.97], [-3.34, 5.18, 10.84], [-6.17, 5.11, 11.04], [-4.72, 4.13, 11.11], [-3.81, 0.93, 11.24], [-1.56, 2.08, 11.42], [-4.35, 3.32, 12.63], [-2.13, 4.5, 12.82], [-1.21, 1.3, 12.96], [-5.3, 0.31, 13.0], [-2.62, 0.29, 13.22], [-1.07, 2.62, 14.11], [-5.87, 5.02, 14.15], [-4.94, 3.5, 14.49], [-4.05, 0.18, 14.49], [-4.0, 1.97, 14.83], [-3.27, 4.38, 14.88], [-5.49, 0.08, 15.77], [-2.81, 0.06, 15.98], [-3.14, 5.69, 16.03], [-2.22, 2.5, 16.17], [-5.52, 3.67, 16.36], [-2.76, 4.89, 17.56], [-6.07, 6.06, 17.75], [-5.15, 2.87, 17.89], [-3.71, 1.87, 17.94], [-1.03, 1.86, 18.15], [-5.01, 4.18, 19.04], [-4.28, 6.58, 19.08], [-3.35, 5.06, 19.43], [-2.47, 1.75, 19.43], [-2.42, 3.54, 19.77], [-1.69, 5.94, 19.81], [-3.88, 1.67, 20.72], [-1.23, 1.61, 20.96], [-5.3, 0.68, 20.88], [-6.18, 4.1, 21.04], [-3.88, 5.25, 21.32], [-6.64, 6.52, 22.42], [-2.72, 1.08, 22.77], [-3.59, 4.38, 22.83], [-2.14, 3.4, 22.98], [-5.06, 3.44, 22.96], [-3.46, 5.72, 24.0], [-0.97, 1.4, 24.42], [-5.57, 0.04, 24.1], [-6.47, 3.37, 24.25], [-6.49, 5.22, 24.67], [-4.02, 0.91, 24.86], [-2.51, 3.13, 25.68], [-5.2, 3.51, 25.57], [-4.07, 2.23, 26.09], [-5.54, 0.13, 6.75], [-8.84, 0.67, 6.59], [-11.46, 1.97, 7.74], [-9.28, 2.8, 7.93], [-10.19, 6.37, 8.02], [-8.76, 5.34, 7.92], [-11.6, 5.34, 8.21], [-8.18, 1.0, 9.23], [-7.56, 3.45, 9.28], [-6.5, 1.95, 9.48], [-7.43, 5.21, 9.58], [-11.1, 0.38, 9.82], [-10.38, 2.81, 9.97], [-8.87, 5.18, 10.84], [-11.69, 5.11, 11.04], [-10.25, 4.13, 11.11], [-9.33, 0.93, 11.24], [-7.08, 2.08, 11.42], [-9.87, 3.32, 12.63], [-7.66, 4.5, 12.82], [-6.74, 1.3, 12.96], [-10.82, 0.31, 13.0], [-8.14, 0.29, 13.22], [-6.6, 2.62, 14.11], [-11.39, 5.02, 14.15], [-10.46, 3.5, 14.49], [-9.58, 0.18, 14.49], [-9.53, 1.97, 14.83], [-8.8, 4.38, 14.88], [-11.02, 0.08, 15.77], [-8.33, 0.06, 15.98], [-8.66, 5.69, 16.03], [-7.74, 2.5, 16.17], [-11.05, 3.67, 16.36], [-8.29, 4.89, 17.56], [-11.6, 6.06, 17.75], [-10.68, 2.87, 17.89], [-9.24, 1.87, 17.94], [-6.56, 1.86, 18.15], [-10.54, 4.18, 19.04], [-9.81, 6.58, 19.08], [-8.88, 5.06, 19.43], [-7.99, 1.75, 19.43], [-7.94, 3.54, 19.77], [-7.21, 5.94, 19.81], [-9.43, 1.66, 20.72], [-6.76, 1.62, 20.94], [-10.83, 0.65, 20.9], [-11.68, 4.01, 21.11], [-9.52, 5.19, 21.31], [-12.19, 6.52, 22.48], [-8.27, 1.08, 22.73], [-9.19, 4.42, 22.88], [-7.69, 3.49, 22.78], [-10.58, 3.38, 23.16], [-9.01, 5.82, 23.92], [-6.51, 1.53, 24.13], [-12.72, 6.62, 24.21], [-0.93, 3.29, 24.62], [-11.95, 5.15, 24.82], [-9.41, 0.87, 25.0], [-7.9, 3.33, 25.38], [-10.6, 3.33, 25.85], [-9.12, 2.31, 26.08], [-2.9, 6.04, 44.61], [-2.97, 0.34, 44.11], [-1.08, 2.34, 43.98], [-2.9, 4.14, 43.63], [-4.74, 5.06, 43.02], [-2.94, 0.87, 42.06], [-1.09, 1.81, 41.44], [-2.9, 3.67, 41.21], [-4.71, 5.56, 40.98], [-2.87, 6.49, 40.4], [-1.07, 2.28, 39.35], [-2.91, 3.2, 38.73], [-4.72, 5.07, 38.54], [-1.08, 0.32, 38.34], [-2.92, 1.24, 37.72], [-2.9, 3.63, 36.66], [-4.73, 4.55, 36.04], [-2.86, 6.42, 35.84], [-2.91, 1.66, 35.65], [-1.06, 2.58, 35.03], [-4.72, 4.97, 33.96], [-2.88, 5.89, 33.35], [-2.92, 1.14, 33.15], [-1.05, 3.01, 32.96], [-2.89, 3.93, 32.34], [-2.94, 6.33, 31.28], [-2.98, 0.62, 30.65], [-1.07, 2.44, 30.51], [-2.89, 4.4, 30.31], [-4.72, 5.25, 29.55], [-2.9, 1.02, 28.56], [-0.97, 1.96, 28.28], [-2.59, 3.99, 27.83], [-4.41, 5.8, 27.53], [-0.9, 0.21, 27.25], [-6.58, 6.04, 44.61], [-6.65, 0.34, 44.11], [-4.76, 2.34, 43.98], [-6.58, 4.14, 43.63], [-8.42, 5.06, 43.02], [-6.62, 0.87, 42.06], [-4.77, 1.81, 41.44], [-6.59, 3.67, 41.21], [-8.4, 5.56, 40.98], [-6.55, 6.49, 40.4], [-4.76, 2.28, 39.35], [-6.59, 3.2, 38.73], [-8.4, 5.07, 38.54], [-4.77, 0.32, 38.34], [-6.6, 1.24, 37.72], [-6.58, 3.63, 36.66], [-8.42, 4.55, 36.04], [-6.55, 6.42, 35.84], [-6.59, 1.66, 35.65], [-4.75, 2.58, 35.03], [-8.41, 4.97, 33.96], [-6.56, 5.89, 33.35], [-6.61, 1.14, 33.15], [-4.74, 3.01, 32.96], [-6.57, 3.93, 32.34], [-6.55, 6.33, 31.23], [-6.61, 0.73, 30.57], [-4.8, 2.49, 30.35], [-6.6, 4.42, 30.21], [-8.47, 5.43, 29.59], [-6.63, 1.0, 28.06], [-4.55, 2.03, 27.81], [-6.89, 4.34, 27.32], [-8.77, 5.7, 27.54], [-4.78, 5.62, 25.58], [-10.26, 6.04, 44.61], [-10.33, 0.34, 44.11], [-8.44, 2.34, 43.98], [-10.26, 4.14, 43.63], [-12.11, 5.06, 43.02], [-10.31, 0.87, 42.06], [-8.46, 1.81, 41.44], [-10.27, 3.67, 41.21], [-12.08, 5.56, 40.98], [-10.24, 6.49, 40.4], [-8.44, 2.28, 39.35], [-10.28, 3.2, 38.73], [-12.09, 5.07, 38.54], [-8.45, 0.32, 38.34], [-10.29, 1.24, 37.72], [-10.27, 3.63, 36.66], [-12.1, 4.55, 36.04], [-10.23, 6.42, 35.84], [-10.28, 1.66, 35.65], [-8.43, 2.58, 35.03], [-12.09, 4.97, 33.96], [-10.24, 5.89, 33.35], [-10.29, 1.14, 33.15], [-8.42, 3.01, 32.96], [-10.26, 3.93, 32.34], [-10.19, 6.38, 31.31], [-10.26, 0.64, 30.76], [-8.31, 2.6, 30.42], [-10.22, 4.43, 30.37], [-12.09, 5.34, 29.86], [-10.09, 0.99, 28.69], [-8.57, 2.16, 27.81], [-10.45, 3.9, 28.09], [-12.04, 5.76, 27.78], [-10.49, 5.9, 26.27]], "relaxed_positions_A": [[-11.07, 0.13, 6.75], [-3.31, 0.67, 6.59], [-5.93, 1.97, 7.74], [-3.75, 2.8, 7.93], [-4.66, 6.37, 8.02], [-3.23, 5.34, 7.92], [-6.07, 5.34, 8.21], [-2.65, 1.0, 9.23], [-2.04, 3.45, 9.28], [-0.98, 1.95, 9.48], [-1.9, 5.21, 9.58], [-5.57, 0.38, 9.82], [-4.85, 2.81, 9.97], [-3.34, 5.18, 10.84], [-6.17, 5.11, 11.04], [-4.72, 4.13, 11.11], [-3.81, 0.93, 11.24], [-1.56, 2.08, 11.42], [-4.35, 3.32, 12.63], [-2.13, 4.5, 12.82], [-1.21, 1.3, 12.96], [-5.3, 0.31, 13.0], [-2.62, 0.29, 13.22], [-1.07, 2.62, 14.11], [-5.87, 5.02, 14.15], [-4.94, 3.5, 14.49], [-4.05, 0.18, 14.49], [-4.0, 1.97, 14.83], [-3.27, 4.38, 14.88], [-5.49, 0.08, 15.77], [-2.81, 0.06, 15.98], [-3.14, 5.69, 16.03], [-2.22, 2.5, 16.17], [-5.52, 3.67, 16.36], [-2.76, 4.89, 17.56], [-6.07, 6.06, 17.75], [-5.15, 2.87, 17.89], [-3.71, 1.87, 17.94], [-1.03, 1.86, 18.15], [-5.01, 4.18, 19.04], [-4.28, 6.58, 19.08], [-3.35, 5.06, 19.43], [-2.47, 1.75, 19.43], [-2.42, 3.54, 19.77], [-1.69, 5.94, 19.81], [-3.89, 1.66, 20.69], [-1.23, 1.62, 20.95], [-5.3, 0.68, 20.89], [-6.18, 4.12, 21.06], [-3.88, 5.24, 21.3], [-6.64, 6.54, 22.42], [-2.73, 1.1, 22.8], [-3.58, 4.4, 22.83], [-2.14, 3.42, 22.96], [-5.05, 3.45, 22.95], [-3.47, 5.75, 23.98], [-0.97, 1.43, 24.34], [-5.57, 0.05, 24.12], [-6.47, 3.37, 24.25], [-6.47, 5.22, 24.64], [-4.03, 0.92, 24.85], [-2.53, 3.15, 25.65], [-5.21, 3.5, 25.57], [-4.06, 2.23, 26.1], [-5.54, 0.13, 6.75], [-8.84, 0.67, 6.59], [-11.46, 1.97, 7.74], [-9.28, 2.8, 7.93], [-10.19, 6.37, 8.02], [-8.76, 5.34, 7.92], [-11.6, 5.34, 8.21], [-8.18, 1.0, 9.23], [-7.56, 3.45, 9.28], [-6.5, 1.95, 9.48], [-7.43, 5.21, 9.58], [-11.1, 0.38, 9.82], [-10.38, 2.81, 9.97], [-8.87, 5.18, 10.84], [-11.69, 5.11, 11.04], [-10.25, 4.13, 11.11], [-9.33, 0.93, 11.24], [-7.08, 2.08, 11.42], [-9.87, 3.32, 12.63], [-7.66, 4.5, 12.82], [-6.74, 1.3, 12.96], [-10.82, 0.31, 13.0], [-8.14, 0.29, 13.22], [-6.6, 2.62, 14.11], [-11.39, 5.02, 14.15], [-10.46, 3.5, 14.49], [-9.58, 0.18, 14.49], [-9.53, 1.97, 14.83], [-8.8, 4.38, 14.88], [-11.02, 0.08, 15.77], [-8.33, 0.06, 15.98], [-8.66, 5.69, 16.03], [-7.74, 2.5, 16.17], [-11.05, 3.67, 16.36], [-8.29, 4.89, 17.56], [-11.6, 6.06, 17.75], [-10.68, 2.87, 17.89], [-9.24, 1.87, 17.94], [-6.56, 1.86, 18.15], [-10.54, 4.18, 19.04], [-9.81, 6.58, 19.08], [-8.88, 5.06, 19.43], [-7.99, 1.75, 19.43], [-7.94, 3.54, 19.77], [-7.21, 5.94, 19.81], [-9.43, 1.65, 20.7], [-6.76, 1.62, 20.92], [-10.84, 0.65, 20.91], [-11.69, 4.03, 21.14], [-9.51, 5.18, 21.29], [-12.19, 6.53, 22.48], [-8.29, 1.11, 22.75], [-9.17, 4.42, 22.87], [-7.67, 3.5, 22.76], [-10.56, 3.39, 23.14], [-9.01, 5.85, 23.89], [-6.52, 1.54, 24.1], [-12.72, 6.64, 24.22], [-0.94, 3.3, 24.63], [-11.94, 5.15, 24.79], [-9.41, 0.88, 24.97], [-7.93, 3.35, 25.33], [-10.61, 3.33, 25.84], [-9.13, 2.32, 26.08], [-2.89, 6.04, 44.62], [-2.97, 0.34, 44.12], [-1.07, 2.34, 43.99], [-2.89, 4.14, 43.64], [-4.74, 5.06, 43.04], [-2.94, 0.87, 42.07], [-1.09, 1.81, 41.45], [-2.9, 3.67, 41.22], [-4.71, 5.56, 41.0], [-2.87, 6.49, 40.42], [-1.07, 2.28, 39.36], [-2.91, 3.2, 38.74], [-4.72, 5.07, 38.55], [-1.08, 0.32, 38.35], [-2.92, 1.24, 37.74], [-2.9, 3.63, 36.67], [-4.73, 4.55, 36.05], [-2.86, 6.42, 35.86], [-2.91, 1.66, 35.66], [-1.06, 2.59, 35.04], [-4.72, 4.97, 33.98], [-2.88, 5.89, 33.36], [-2.92, 1.14, 33.16], [-1.05, 3.01, 32.97], [-2.89, 3.93, 32.35], [-2.94, 6.32, 31.29], [-2.99, 0.62, 30.65], [-1.06, 2.44, 30.53], [-2.89, 4.38, 30.3], [-4.72, 5.25, 29.56], [-2.91, 1.01, 28.57], [-0.98, 1.96, 28.27], [-2.58, 3.96, 27.85], [-4.42, 5.79, 27.54], [-0.91, 0.18, 27.28], [-6.58, 6.04, 44.62], [-6.65, 0.34, 44.12], [-4.76, 2.34, 43.99], [-6.58, 4.14, 43.64], [-8.42, 5.06, 43.04], [-6.62, 0.87, 42.07], [-4.77, 1.81, 41.45], [-6.58, 3.67, 41.22], [-8.4, 5.56, 41.0], [-6.55, 6.49, 40.42], [-4.75, 2.28, 39.36], [-6.59, 3.2, 38.74], [-8.4, 5.07, 38.55], [-4.77, 0.32, 38.35], [-6.6, 1.24, 37.74], [-6.58, 3.63, 36.67], [-8.42, 4.55, 36.05], [-6.55, 6.42, 35.86], [-6.59, 1.66, 35.66], [-4.75, 2.59, 35.04], [-8.41, 4.97, 33.98], [-6.56, 5.89, 33.36], [-6.61, 1.14, 33.16], [-4.73, 3.01, 32.97], [-6.57, 3.93, 32.35], [-6.55, 6.33, 31.24], [-6.61, 0.73, 30.56], [-4.79, 2.49, 30.38], [-6.6, 4.4, 30.2], [-8.46, 5.42, 29.59], [-6.62, 1.0, 28.07], [-4.54, 2.04, 27.82], [-6.89, 4.34, 27.32], [-8.75, 5.7, 27.52], [-4.78, 5.61, 25.59], [-10.26, 6.04, 44.62], [-10.33, 0.34, 44.12], [-8.44, 2.34, 43.99], [-10.26, 4.14, 43.64], [-12.1, 5.06, 43.04], [-10.31, 0.87, 42.07], [-8.46, 1.81, 41.45], [-10.27, 3.67, 41.22], [-12.08, 5.56, 41.0], [-10.23, 6.49, 40.42], [-8.44, 2.28, 39.36], [-10.27, 3.2, 38.74], [-12.09, 5.07, 38.55], [-8.45, 0.32, 38.35], [-10.29, 1.24, 37.74], [-10.26, 3.63, 36.67], [-12.1, 4.55, 36.05], [-10.23, 6.42, 35.86], [-10.28, 1.66, 35.66], [-8.43, 2.59, 35.04], [-12.09, 4.97, 33.98], [-10.24, 5.89, 33.36], [-10.29, 1.14, 33.16], [-8.42, 3.01, 32.97], [-10.26, 3.93, 32.35], [-10.19, 6.38, 31.32], [-10.25, 0.64, 30.76], [-8.31, 2.59, 30.46], [-10.22, 4.42, 30.36], [-12.09, 5.34, 29.86], [-10.1, 1.0, 28.7], [-8.56, 2.16, 27.79], [-10.45, 3.9, 28.09], [-12.04, 5.76, 27.77], [-10.49, 5.92, 26.29]], "largest_force_eV_per_A": 0.033}, "notes_on_the_results": {"warnings": ["The slab of CaGe₂O₅ carries a field, by which its levels are put 0.13 eV lower at the interface than in its middle. The values are less sure for that.", "The joined cell has rearranged, moving an atom of Mg in CaMg₂N₂ by 2.5 Å, and another search could end elsewhere.", "The crystals have begun to react or mix, and the values include that. These atoms have lost at least half of their shortest bonds to their own crystal, and are bonded to the other: 1 Mg of CaMg₂N₂ (from N to O)."]}, "run_times": ["structure search with the learned potential PET-MAD and D3 (233 atoms): 877 s on 16 vCPUs (AMD EPYC).", "r²SCAN+rVV10 potentials and edges of a bulk crystal in our DFT code, 2 runs (5 to 16 atoms): 5 to 7 s each on 16 vCPUs (AMD EPYC).", "HSE06 band edges of a bulk crystal in our DFT code, 2 runs (5 to 16 atoms): 5 to 16 s each on 16 vCPUs (AMD EPYC).", "r²SCAN+rVV10 relaxation of a slab in our DFT code (233 atoms): 2,174 s on 16 vCPUs (Intel Xeon).", "r²SCAN+rVV10 single point of a slab in our DFT code, 7 runs (105 to 233 atoms): 45 to 365 s each on 16 vCPUs (AMD EPYC, Intel Xeon).", "r²SCAN+rVV10 relaxation of a slab in our DFT code, 6 runs (105 to 233 atoms): 94 to 2,781 s each on 16 vCPUs (AMD EPYC, Intel Xeon)."]}